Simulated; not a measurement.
{"property": "binding of a point defect to a dislocation", "host": "Rh", "host_structure": "fcc", "dislocation": "1/2⟨110⟩ edge dislocation", "burgers_vector": "1/2⟨110⟩, 2.67 Å long", "line": "⟨112⟩", "glide_plane": "{111}", "defect": "Bi in place of Rh", "series": ["Substitutes for Rh, and its vacancy, at the 1/2⟨110⟩ edge dislocation in Rh, by defect", "Bi in place of Rh at the dislocations of Rh, by dislocation", "Substitutional Bi at the 1/2⟨110⟩ edge dislocation in fcc elements, by host"], "definition": "The defect's energy in the perfect crystal less that at its best place found at the core, each over the same cell without it, so that a positive value means attraction. The defect is defined by the atoms added and removed, and may take any shape.", "cell": "A periodic cell of 744 atoms, 9.3 Å long along the line, has two straight dislocations of opposite sign. Each lies 24 Å from the nearest other, and the cell was strained to cancel its mean normal stresses across the line, which leaves shear stresses of up to 1.4 GPa. Like dislocations repeat every 42 Å on a glide plane, which makes a split or spread core narrower than a lone one. One dislocation takes the defect.", "method": "Plane-wave PAW DFT in our DFT code, at 0 K, with no vibrations or spin–orbit coupling. Every run has a cutoff of 330 eV (the middle of its fade, and below the program's default for many elements), with our DFT code's larger frozen core for Rh, and Gaussian smearing of 0.25 eV. PBEsol relaxed the structures, at its own lattice. The values in r²SCAN and RPBE are single points on those, scaled to each one's own volume. Each supercell's energy follows our DFT code's search for lower electronic states, magnetic ones included. The reference is a perfect supercell of 288 atoms with the same length along the line. Forces are under 0.02 eV/Å, with the atoms over 11 Å across the line from the defect held, on a 1×1×2 k-mesh that is shifted by a quarter step. Half-shifted meshes of 2×2×7 and 3×3×7 in the two cells, run from the same moments with no new search, change PBEsol's binding by +0.07 eV, which is added to each method's value. They also decide between places within 0.08 eV.", "search": "At the core the learned potential PET-MAD made 47 relaxations, from unlike sites and from random leaps. DFT relaxed 5 structures: the lowest of those and some sites picked for their strain or bonding. The perfect crystal was searched likewise, with 1 in DFT.", "known_errors": "This kind of calculation narrowly missed its check against measurements. r²SCAN gave 9 of 13 bindings within a factor of 1.5 (median error 18%), while H in Al, N in Fe, O in Ta and Ag in Al were 36 to 70% too weak. Differences between like cases had 13 of 16 signs right, but a median error of 53%, where 50% was allowed. That covers only the hosts Al, Fe, Ni, Cu, Ag, Ta and W. In a test with embedded-atom potentials, this cell bound a vacancy 16% more strongly in Al and 26% more strongly in Cu than a cell over twice as wide. In 5 DFT repeats, a line at least half as long again changed the binding by 0.015 eV (3%) on average. In 11 random cases, a search twice as wide and from another seed changed none by over 0.03 eV (3%). On nine bindings in Al, Cu, Mo and W, eight of them in smaller cells, r²SCAN in VASP differed by 0.012 eV (2%) on average, and by at most 0.035 eV (9%). On 27 in Al, Nb and Ta it differed by 0.029 eV (4%) on average, and most for Fe, whose moments differed too: by 0.12 eV (14%) in Ta, and by 0.23 eV in Nb, where our DFT code found no binding. In 58 tests of r²SCAN, PBEsol and RPBE on small cells, these settings gave forces within 0.5% of those at 600 eV with the default cores.", "binding_energy_eV": {"PBEsol": 1.06, "r²SCAN": 1.01, "RPBE": 0.95}, "agreement": "All find attraction. They span 0.11 eV, or 11% of their mean size.", "by_place": {"about": "PBEsol's binding at each unlike place that it relaxed, on the relaxations' mesh, plus the finer meshes' change of the best place's binding. So the other rows can be 0.1 eV off.", "columns": ["x from the core's middle (Å)", "y", "the clean site's volume (% over the crystal's)", "nearest atoms", "binding (eV)"], "rows": [[-2.7, 1.3, 6.7, "12 Rh at 2.65–3.08 Å", 1.06], [-4.1, 1.4, 7.6, "13 Rh at 2.67–3.22 Å", 1.04], [18.4, -0.3, 0.0, "12 Rh at 2.74–2.77 Å", 0.01, "between the dislocations"], [-4.9, -0.8, -2.3, "11 Rh at 2.60–2.84 Å", -0.08], [-3.7, -3.1, -3.2, "12 Rh at 2.63–2.83 Å", -0.41]]}, "structures_in_PBEsol": {"about": "Of the main states. Atoms are given in Å from the guest, with z along the line, and at the core y normal to {111}. The crystal's nearest neighbours are 2.67 Å apart. A Löwdin charge depends on its basis, and suits only a comparison of the two places.", "clean_core": {"atoms_unlike_the_crystal's_by_common_neighbour_analysis_in_4.63_ang_of_line": {"hcp": 10, "other": 8}}, "at_the_core": {"ang_from_the_core's_middle": 3.0, "side": "away from the extra half-plane (stretched)", "clean_site's_Voronoi_volume_percent_over_the_crystal's": 6.7, "nearest_atoms": "12 Rh at 2.65–3.08 Å", "ang_off_its_site": 0.07, "host_atoms_that_moved_over_0.3_bonds": 0, "Lowdin_charge_e": 0.06, "moment_added_to_the_cell_muB": 0.0, "atoms": ["Bi 0.00 0.00 0.00", "Rh 0.38 -2.31 -1.24", "Rh -1.49 2.17 0.58", "Rh 1.59 2.11 0.65", "Rh -1.55 -0.03 2.27", "Rh 0.00 2.10 -1.79", "Rh -0.92 -2.35 1.17", "Rh 1.60 -0.04 -2.30", "Rh 1.58 -0.06 2.41", "Rh -1.66 -0.04 -2.52", "Rh 1.65 -2.29 1.08", "Rh 3.06 -0.05 0.04", "Rh -3.08 0.03 -0.22", "Rh -2.17 -2.25 -1.13", "Rh 0.03 2.05 2.91", "Rh 2.91 -2.27 -1.27", "Rh -2.82 2.20 -1.77", "Rh 2.97 2.08 -1.68"]}, "in_the_perfect_crystal": {"nearest_atoms": "12 Rh at 2.74–2.75 Å", "ang_off_its_site": 0.0, "host_atoms_that_moved_over_0.3_bonds": 0, "Lowdin_charge_e": 0.09, "moment_added_to_the_cell_muB": 0.0, "atoms": ["Bi 0.00 0.00 0.00", "Rh -1.38 0.00 -2.37", "Rh 1.38 0.00 2.37", "Rh -1.38 0.00 2.37", "Rh 1.38 0.00 -2.37", "Rh 1.38 -2.25 -0.79", "Rh -1.38 2.25 0.79", "Rh 0.00 -2.25 1.59", "Rh 0.00 2.25 -1.59", "Rh -1.38 -2.25 -0.79", "Rh 1.38 2.25 0.79", "Rh 2.75 0.00 0.00", "Rh -2.75 0.00 0.00", "Rh 0.00 -2.19 -3.08", "Rh 0.00 2.19 3.08", "Rh -2.68 -2.19 1.54", "Rh 2.68 2.19 -1.54", "Rh 2.68 -2.19 1.54", "Rh -2.68 2.19 -1.54"]}}, "run_times": ["PBEsol relaxation of the host alone in the dipole's cell, with a search for lower electronic states, in our DFT code (744 atoms): 226 s on one H200.", "a search of a defect's sites and shapes, with the learned potential PET-MAD, 2 runs (288 to 744 atoms): 120 to 206 s each on 16 vCPUs (AMD EPYC).", "PBEsol relaxation of the defect in the dipole's cell, with a search for lower electronic states, in our DFT code, 5 runs (744 atoms): 219 to 234 s each on one H100.", "PBEsol single point of the host alone in the dipole's cell, on a finer mesh, in our DFT code (744 atoms): 194 s on one H200.", "PBEsol single point of the defect in the dipole's cell, on a finer mesh, in our DFT code, which lacked memory, which ended unfinished, 2 runs: 2 s each on 32 vCPUs (AMD EPYC).", "PBEsol single point of the host alone in the dipole's cell, on a finer mesh, in our DFT code (744 atoms): 136 s on one H100.", "PBEsol single point of the defect in the dipole's cell, on a finer mesh, in our DFT code, 2 runs (744 atoms): 236 to 237 s each on one H100.", "r²SCAN single point of the defect in the dipole's cell, with a search for lower electronic states, in our DFT code (744 atoms): 384 s on one H100.", "r²SCAN single point of the host alone in the dipole's cell, with a search for lower electronic states, in our DFT code (744 atoms): 344 s on one H200.", "RPBE single point of the defect in the dipole's cell, with a search for lower electronic states, in our DFT code (744 atoms): 207 s on one H100.", "RPBE single point of the host alone in the dipole's cell, with a search for lower electronic states, in our DFT code (744 atoms): 210 s on one H200.", "PBEsol relaxation of the host alone in the perfect supercell, with a search for lower electronic states, in our DFT code (288 atoms): 783 s on 16 vCPUs (AMD EPYC).", "PBEsol relaxation of the defect in the perfect supercell, with a search for lower electronic states, in our DFT code (288 atoms): 32 s on one H100.", "PBEsol single point of the host alone in the perfect supercell, on a finer mesh, in our DFT code (288 atoms): 35 s on one H200.", "PBEsol single point of the defect in the perfect supercell, on a finer mesh, in our DFT code (288 atoms): 35 s on one H100.", "r²SCAN single point of the defect in the perfect supercell, with a search for lower electronic states, in our DFT code (288 atoms): 45 s on one H100.", "r²SCAN single point of the host alone in the perfect supercell, with a search for lower electronic states, in our DFT code (288 atoms): 1,391 s on 16 vCPUs (AMD EPYC).", "RPBE single point of the defect in the perfect supercell, with a search for lower electronic states, in our DFT code (288 atoms): 28 s on one H100.", "RPBE single point of the host alone in the perfect supercell, with a search for lower electronic states, in our DFT code (288 atoms): 789 s on 16 vCPUs (AMD EPYC)."]}